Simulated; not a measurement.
{"property": "nucleation of a metal on a surface: a small cluster, flat against heaped", "metal": "W", "atoms": 5, "substrate": "bare α-MoO₃(010)", "series": ["W clusters on bare α-MoO₃(010), by the number of atoms", "Clusters of 5 atoms on bare α-MoO₃(010), by the metal", "Clusters of 5 W atoms, by the substrate"], "slab": "The slab was cut from the bulk crystal, with one double layer of octahedra, of which the lower Mo and two in three of their O are held. Its cell has 72 atoms. The face's indices are those of the setting Pbnm. The slab is one sheet. A metal can give electrons to this oxide's low empty band. Its energies would then depend more on the cell, the k-mesh and any self-trapping, which weren't tested here.", "method": "Plane-wave PAW DFT, with a dipole correction, a 2×2 k-mesh shifted off Γ and 0.03 eV of Gaussian smearing, from which the energies are extrapolated to none. r²SCAN+rVV10 (cutoff 570 eV) chose the structures. PBEsol (510 eV) and rev-vdW-DF2 (510 eV) relaxed those again wherever they give a value, with no wider search. All are on r²SCAN+rVV10's lattice. In the DFT code each final energy had a search for lower electronic states with collinear spins, which doesn't try every magnetic order. There is no spin–orbit, zero-point or thermal term, and no vibrations were calculated. The free atom is in each method's lowest state, which needn't be the real atom's.", "search": "The learned potentials PET-MAD-S v1.6.0 and PET-OMat-S v1.0.0 (with D3) and a third one relaxed 630 random, grown and altered starts, some of them as deep as the lone adatom, and any that split or came within 4.3 Å of its periodic image was dropped. r²SCAN+rVV10 at 450 eV on a 1×1 k-mesh shifted off Γ began to relax 45 of their low structures, and went on with 13, of which 5 had the full settings. A potential also chose some of the relaxations' steps, but every structure here ends on DFT's own forces (at most 0.06 eV/Å, or 0.08 in the other relaxed methods).", "definitions": "A cluster is heaped if an atom sits on top of others, or stands over 1.2 Å above one and clearly further from the slab, so an upright one counts. Any other is called flat, and can be tilted, puckered or even three-dimensional. Either may be a saddle. One under which a bond of the slab has parted counts apart, as reacted. Reactions, alloying and defects weren't searched for. But for their difference, the energies are of the lower of flat and heaped, and a positive binding is a gain.", "known_errors": "This method missed our own marks against measurements. In r²SCAN+rVV10, dimers' binding on metals had a median error of 47% (0.09 eV; always guessing the measured median gives 34%), too strong in 6 of 14, with the right sign in 10 of 11 changes over 0.1 eV. Lone atoms' binding, nearly all on metals, had a median error of 26% (0.53 eV; always guessing the measured median gives 15%), too strong in 21 of 26, with the right sign in 48 of 62 changes over 0.1 eV. Whether the flat cluster of six is the lower gave the observed wetting in 50 of 59 pairs, and wrongly said 'wets' in 9 and 'does not wet' in 0, while guessing that metals alone are wetted gets 50. No nitride, silica or passivated face was among these. A search of twice the effort from another seed, on 25 random pairs of this sort, ended over 0.1 eV lower for 8 of 129 structures and as much higher for 1 (by at most 1.2 eV, or 11% of that one's binding against free atoms). It found 6 forms that the first hadn't, and missed 3. With a denser mesh (and a metal one layer thicker) or a wider sheet, the binding per atom of 12 clusters of four against free atoms moved by at most 0.09 eV (2%). Heaped less flat moved by at most 0.11 eV (10% of its mean size), but for one case whose new search missed the lowest heap, by 2.0 eV.", "doubts": ["Some of these results are doubtful; see the notes after them."], "note": "Its heaped form reaches 1.8 Å deeper than the flat one, into the surface or a hollow of it, and so isn't a mound on top.", "energies_eV": {"binding per atom, against lone adatoms": {"r²SCAN+rVV10": -0.37}, "binding of the last atom, against a lone adatom": {"r²SCAN+rVV10": -0.77}, "energy per atom over the bulk metal": {"r²SCAN+rVV10": 1.58, "PBEsol": 1.39, "rev-vdW-DF2": 1.44}, "binding per atom, against free atoms": {"r²SCAN+rVV10": 6.78, "PBEsol": 7.75, "rev-vdW-DF2": 7.29}, "binding against two clusters, of 3 and 2 atoms": {"r²SCAN+rVV10": -0.22, "PBEsol": -0.5, "rev-vdW-DF2": -0.59}}, "reacted_over_the_lowest_intact_in_r²SCAN+rVV10_eV": -1.29, "structures_in_r²SCAN+rVV10": {"surface_cell_ang": [[11.04, 0.0], [0.0, 11.71]], "flat": {"shape": "planar", "raised_atoms": 0, "distances_between_neighbours_ang": [2.44, 2.45, 2.46, 2.72, 2.79, 2.79], "each_atom's_nearest_in_the_slab_ang": ["O 1.93, O 1.98, O 2.07", "O 1.92, O 2.06, O 2.08", "O 1.90, O 2.01, O 2.07", "O 1.85, O 2.01", "O 1.96, O 2.11"], "heights_over_the_clean_slab's_highest_atom_but_H_ang": [-0.02, 0.0, 0.07, 0.37, 0.35], "largest_move_of_a_slab_atom_but_H_ang": 0.63, "bader_charge_e": 5.91, "atoms'_Hirshfeld_moments_muB": [0.0, 0.0, 0.0, 0.0, 0.0], "moment_of_the_cell_muB": -2.0, "highest_filled_and_lowest_empty_level_on_the_mesh_from_the_vacuum_eV": [-4.7, -4.52], "binding_within_the_cluster_lifted_off_and_frozen_eV": 13.8, "binding_of_that_frozen_cluster_to_the_slab_eV": 18.11, "distance_to_its_periodic_image_ang": 5.8, "atoms_from_its_middle_ang": ["W 2.22 1.78 -0.17", "W -0.15 0.31 -0.15", "W -2.93 0.26 -0.08", "W 2.38 -0.64 0.21", "W -1.51 -1.71 0.20"], "nearest_slab_atoms_ang": ["O 4.17 -1.09 0.06", "O -3.21 0.61 -1.94", "O -0.03 0.62 -2.04", "O 4.06 2.32 0.02", "O -3.47 -1.64 0.29", "O 2.18 2.07 -2.13", "O 0.59 -1.55 0.34", "O 0.24 2.34 0.04", "O -3.24 2.31 -0.02", "Mo -3.29 -1.48 -1.85", "Mo 0.30 -1.46 -1.95", "Mo 3.99 -1.10 -1.89", "Mo 4.06 2.71 -1.91", "O -1.50 -1.50 -2.57", "Mo 0.29 2.69 -1.97", "O 2.16 -1.36 -2.51", "Mo -3.33 2.71 -1.77", "O 4.20 0.60 -2.19", "O -3.31 -3.40 -1.92", "O 0.37 -3.37 -1.90"]}, "heaped": {"shape": "three-dimensional", "raised_atoms": 2, "distances_between_neighbours_ang": [2.43, 2.5, 2.52, 2.52, 2.74, 2.83, 3.13], "each_atom's_nearest_in_the_slab_ang": ["O 1.89, O 2.04", "O 1.99, O 2.03, O 2.05", "O 1.93, O 1.94, O 2.07", "O 1.93, O 2.01", "O 1.94, O 2.02, O 2.09, O 2.12"], "heights_over_the_clean_slab's_highest_atom_but_H_ang": [0.33, -0.05, 0.08, 0.38, -1.83], "largest_move_of_a_slab_atom_but_H_ang": 0.58, "bader_charge_e": 6.14, "atoms'_Hirshfeld_moments_muB": [0.0, 0.1, 0.1, 0.0, 0.0], "moment_of_the_cell_muB": -2.0, "highest_filled_and_lowest_empty_level_on_the_mesh_from_the_vacuum_eV": [-5.15, -4.92], "binding_within_the_cluster_lifted_off_and_frozen_eV": 13.53, "binding_of_that_frozen_cluster_to_the_slab_eV": 20.35, "distance_to_its_periodic_image_ang": 6.2, "atoms_from_its_middle_ang": ["W 1.40 1.34 0.55", "W -1.01 -0.10 0.17", "W -3.43 -0.12 0.30", "W 1.48 -1.16 0.60", "W 1.56 0.05 -1.61"], "nearest_slab_atoms_ang": ["O 3.15 2.05 0.46", "O -3.85 -1.99 0.52", "O 3.29 -1.79 0.41", "O -3.75 0.18 -1.60", "O 3.50 0.02 -1.74", "O -0.37 -1.93 0.65", "O 1.76 -1.89 -2.16", "O -0.57 1.86 0.38", "O -0.54 0.17 -1.81", "O -3.82 1.91 0.32", "O 1.75 2.04 -2.19", "Mo -3.73 -1.87 -1.40", "O 1.71 0.04 -4.13", "Mo -0.17 -1.94 -1.49", "Mo -0.15 2.27 -1.56", "Mo 3.59 2.13 -1.44", "Mo 3.64 -2.03 -1.44", "Mo -3.82 2.26 -1.44", "O -2.00 -2.11 -2.02", "Mo 1.71 1.77 -4.35", "O -0.14 -1.91 -3.71", "O -0.15 2.03 -3.70", "O -2.05 2.24 -2.00"]}, "reacted": {"shape": "three-dimensional", "distances_between_neighbours_ang": [2.52, 2.53, 2.55, 2.65, 2.71, 2.72, 2.96, 2.97, 3.03], "each_atom's_nearest_in_the_slab_ang": ["O 2.05, O 2.12, O 2.20", "O 2.01, O 2.03", "O 1.86, O 1.88", "O 1.90, O 1.92, O 2.03", "O 1.92, O 1.93"], "heights_over_the_clean_slab's_highest_atom_but_H_ang": [-0.48, 0.02, 0.81, 0.15, 1.81], "slab_bonds_parted": {"Mo–O": 3}, "largest_move_of_a_slab_atom_but_H_ang": 2.56, "bader_charge_e": 5.95, "atoms'_Hirshfeld_moments_muB": [0.0, 0.2, -0.5, -0.2, -0.2], "moment_of_the_cell_muB": 0.0, "highest_filled_and_lowest_empty_level_on_the_mesh_from_the_vacuum_eV": [-5.14, -4.95], "distance_to_its_periodic_image_ang": 7.4, "atoms_from_its_middle_ang": ["W -0.51 -1.41 -0.94", "W 0.68 1.26 -0.44", "W 2.08 -0.73 0.34", "W -1.84 1.24 -0.31", "W -0.42 -0.36 1.35"], "nearest_slab_atoms_ang": ["O 3.82 -0.67 -0.30", "O 1.25 -1.05 2.00", "O -2.11 0.54 1.44", "O -2.23 3.11 -0.41", "O 1.17 1.56 -2.37", "O 1.19 3.22 -0.42", "O -2.39 1.45 -2.25", "O -0.64 -0.57 -2.80", "O -2.08 -2.49 -1.88", "O 0.99 -2.46 -2.17", "Mo 1.24 -0.38 -2.34", "Mo -2.60 -0.52 -2.12", "Mo 1.26 3.61 -2.20", "Mo -2.45 3.52 -2.26", "O 3.04 -0.60 -2.82", "O -4.30 -0.65 -1.63"]}}, "lone_adatom": {"binding_against_the_free_atom_eV": {"r²SCAN+rVV10": 7.14}, "in_r²SCAN+rVV10": {"each_atom's_nearest_in_the_slab_ang": ["O 1.74, O 1.88, O 1.90, O 1.92"], "heights_over_the_clean_slab's_highest_atom_but_H_ang": [-0.62], "largest_move_of_a_slab_atom_but_H_ang": 1.36, "bader_charge_e": 2.93, "atoms'_Hirshfeld_moments_muB": [0.1], "moment_of_the_cell_muB": 0.0, "highest_filled_and_lowest_empty_level_on_the_mesh_from_the_vacuum_eV": [-6.33, -6.22]}}, "free_atom's_unpaired_electrons": {"r²SCAN+rVV10": 6.0, "PBEsol": 6.0, "rev-vdW-DF2": 6.0, "HSE06+D3(BJ)": 6.0}, "bulk_metal_cohesive_energy_eV": {"r²SCAN+rVV10": 8.35, "PBEsol": 9.14, "rev-vdW-DF2": 8.73}, "clean_slab_in_r²SCAN+rVV10": {"band_edges_from_the_vacuum_on_a_2x2_mesh_through_Gamma_eV": [-8.91, -6.58]}, "other_runs": "Those of the lone adatom, the clean slab and the other references are in this pair's record of two atoms, and each smaller cluster's in its own.", "notes_on_the_results": {"doubts": ["The lone adatom lies 0.6 Å below the slab's highest atom but H, and so in the surface or a hollow of it.", "An atom of the heaped cluster of 4 lies 1.8 Å below the slab's highest atom but H, and so in the surface or a hollow of it.", "Under the heaped cluster, a slab atom over 4.5 Å away moved by 0.4 Å, so its energy may include a change of the surface itself.", "An atom of the heaped cluster lies 1.8 Å below the slab's highest atom but H, and so in the surface or a hollow of it.", "The lowest cluster of 2 lies at another depth than this size's, by over 1.5 Å. So a binding that counts from such a one includes a change of place, and can be large and of either sign.", "With 5 W, a flat structure that was about 0.7 eV lower on the rough settings didn't keep that form as it was relaxed further. So the flat one that is left lies high, and the energies that would rest on it are left out.", "With 4 W a learned potential gave a lower structure that came too near its periodic image, such as an endless chain, so a larger cell may hold a lower and longer shape.", "With 1, 2, 3, 4 and 5 W a reacted structure lies lower in r²SCAN+rVV10, so the intact ones that the energies use are only metastable.", "The program questioned the state or energy of the lone adatom in HSE06+D3(BJ) (dispersion_reference_change), the flat cluster of 4 in HSE06+D3(BJ) (dispersion_reference_change, gap_may_close), the heaped cluster of 4 in HSE06+D3(BJ) (dispersion_reference_change, gap_may_close), the heaped cluster in rev-vdW-DF2 (unconfirmed_state) and the clean slab in HSE06+D3(BJ) (dispersion_reference_change)."]}, "run_times": ["relaxations with a learned potential, and not DFT, 5 runs (77 atoms): 2 to 18 s each on one shared H100.", "search for a cluster's structures on the learned potential PET-MAD-S v1.6.0 (77 atoms): 2,168 s on 8 vCPUs (AMD EPYC).", "search for a cluster's structures on the learned potential PET-OMat-S v1.0.0 (77 atoms): 853 s on 8 vCPUs (AMD EPYC).", "r²SCAN+rVV10 points of a first look at a cluster, in the DFT code, 11 runs (77 atoms): 188 to 588 s each on 8 vCPUs (AMD EPYC, AMD EPYC 9755, Intel Xeon).", "r²SCAN+rVV10 points of a first look at a cluster (first steps chosen on PET-MAD-S v1.6.0, corrected to them), in the DFT code, 11 runs (77 atoms): 249 to 1,229 s each on 8 vCPUs (AMD EPYC, AMD EPYC 9755, Intel Xeon).", "r²SCAN+rVV10 points of a first look at a cluster (first steps chosen on PET-OMat-S v1.0.0, corrected to them), in the DFT code, 7 runs (77 atoms): 543 to 1,378 s each on 8 vCPUs (AMD EPYC, AMD EPYC 9755, Intel Xeon).", "r²SCAN+rVV10 points that relax a cluster (first steps chosen on PET-MAD-S v1.6.0, corrected to them), in the DFT code, 3 runs (77 atoms): 895 to 1,476 s each on 8 vCPUs (AMD EPYC 9755, Intel Xeon).", "r²SCAN+rVV10 points that relax a cluster (first steps chosen on PET-OMat-S v1.0.0, corrected to them), in the DFT code (77 atoms): 1,584 s on 8 vCPUs (Intel Xeon).", "r²SCAN+rVV10 points that relax a cluster, in the DFT code, 5 runs (77 atoms): 463 to 1,630 s each on 8 vCPUs (AMD EPYC, AMD EPYC 9755, Intel Xeon).", "r²SCAN+rVV10 points that relax a cluster, with the search for lower states (first steps chosen on PET-MAD-S v1.6.0, corrected to them), in the DFT code (77 atoms): 2,690 s on 16 vCPUs (AMD EPYC 9755).", "r²SCAN+rVV10 points that relax a cluster, with the search for lower states, in the DFT code, 6 runs (77 atoms): 611 to 2,340 s each on 16 vCPUs (AMD EPYC, AMD EPYC 9755, Intel Xeon 6975P-C).", "search for a cluster's structures at the lone adatom's depth, on the learned potential PET-MAD-S v1.6.0, 3 runs (77 atoms): 237 to 383 s each on 16 vCPUs (AMD EPYC, Intel Xeon).", "search for a cluster's structures at the lone adatom's depth, on the learned potential PET-OMat-S v1.0.0, 3 runs (77 atoms): 116 to 308 s each on 16 vCPUs (AMD EPYC, Intel Xeon).", "r²SCAN+rVV10 points of a first look at a cluster (first steps chosen on PET-MAD-S v1.6.0, corrected to them), in the DFT code, 9 runs (77 atoms): 28 to 85 s each on one H100.", "r²SCAN+rVV10 points of a first look at a cluster (first steps chosen on PET-OMat-S v1.0.0, corrected to them), in the DFT code, 7 runs (77 atoms): 27 to 43 s each on one H100.", "r²SCAN+rVV10 points that relax a cluster (first steps chosen on PET-OMat-S v1.0.0, corrected to them), in the DFT code (77 atoms): 78 s on one H100.", "r²SCAN+rVV10 points that relax a cluster (first steps chosen on PET-MAD-S v1.6.0, corrected to them), in the DFT code, 3 runs (77 atoms): 36 to 81 s each on one H100.", "PBEsol points that relax a cluster, with the search for lower states, in the DFT code, 2 runs (77 atoms): 386 to 2,104 s each on 16 vCPUs (AMD EPYC, Intel Xeon).", "rev-vdW-DF2 points that relax a cluster, with the search for lower states, in the DFT code, 3 runs (77 atoms): 633 to 1,259 s each on 16 vCPUs (AMD EPYC, AMD EPYC 9755, Intel Xeon).", "r²SCAN+rVV10 single points of a cluster lifted off its slab, with the search for lower states, in the DFT code, 2 runs (5 atoms): 590 to 1,093 s each on 8 vCPUs (AMD EPYC 9755, Intel Xeon)."]}